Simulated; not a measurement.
{"material": "Pm-3m Mg₃NF₃(100) on P6₃/mmc MoTe₂(0001)", "family": "junctions of semiconductors and insulators", "design": {"substrate": "MoTe2", "film": "Mg3NF3", "fit": 1}, "method": "One abrupt interface between two stoichiometric slabs in vacuum, at 0 K, with the film strained to the substrate. Indices are on the axes of each space group's standard setting. Each crystal was relaxed beforehand in r²SCAN+rVV10 in VASP. The learned potential PET-MAD ranked its faces and endings, and with D3 chose the arrangement, and but for magnetic metals and some other magnets set the film's thinning and inner displacements and each slab's far face, which DFT holds as they are. r²SCAN+rVV10 in our DFT code (PAW, 480 eV, dipole correction) relaxed up to 6 Å on each side of the interface, and the same atoms of each slab alone, for up to three pairs of endings. The values are those of the pair with the highest work of separation less the cost of its two cuts, which is the potential's less what the bare slabs gain in DFT. Band edges are those of the unstrained bulk crystals in HSE06, plus any spin–orbit shift from r²SCAN in VASP, lined up by the atoms' potentials in each slab's middle, and followed to the interface along any field there.", "check_against_measurements": {"summary": "The valence offsets were compared with published measurements on 103 pairs, whatever face was measured, and the conduction offsets on 40, many of them derived from measured gaps. They were 0.91 and 0.93 eV off (root mean square). Half of the valence offsets were within 0.38 eV, but 19 missed by over 1 eV, and the worst by 3.9 eV. Sorted afterwards, those with a face that is said to be made neutral by a partly filled plane, or with a warning of a field, did no better than predicting no change, and those with a gap of over 6 eV were about 1.2 eV off. The work and the dipole are unchecked. About a fifth of the library was added after this comparison: most of its magnets, ordered alloys and semimetals, every crystal of over 24 atoms, and those with Pr, Nd or a noble gas.", "properties": {"valence offset": {"bar": "missed, with a mean error in a change of 0.92 eV, against a bar of 0.35 and 1.76 for predicting no change", "least_change_taken_as_resolved": "0.95 eV"}, "conduction offset": {"bar": "missed, with a mean error in a change of 0.70 eV, against a bar of 0.35 and 1.42 for predicting no change", "least_change_taken_as_resolved": "0.95 eV"}}}, "warnings": ["Nothing tests how far the two crystals would react in time, or whether this interface could be grown. Other faces, endings or oxygen contents can give very different values."], "substrate": {"formula": "MoTe2", "space_group": "P6_3/mmc", "lattice_lengths_A": [3.546, 3.546, 14.239], "face": "(0001)", "cells_in_the_ending": 1, "outer_planes_before_relaxing": "Te, Mo at 1.8 Å", "on_the_relaxed_bare_face": "each element's outermost atom lies at a depth of 0.0 Å for Te and 1.8 Å for Mo", "hse06_gap_eV": 1.21, "r2scan_rvv10_gap_without_spin_orbit_coupling_eV": 0.9, "spin_orbit_coupling_included": true, "bare_ionisation_energy_eV": 5.14, "bare_electron_affinity_eV": 3.93}, "film": {"formula": "Mg3NF3", "space_group": "Pm-3m", "lattice_lengths_A": [4.181, 4.181, 4.181], "face": "(100)", "cells_in_the_ending": 1, "outer_planes_before_relaxing": "Mg₂NF, MgF₂ at 2.1 Å", "on_the_relaxed_bare_face": "each element's outermost atom lies at a depth of 0.0 Å for F, 0.2 Å for Mg and 0.2 Å for N", "note": "The lattice lengths are the unstrained crystal's, and the bare levels the strained film's.", "hse06_gap_eV": 5.48, "r2scan_rvv10_gap_without_spin_orbit_coupling_eV": 4.52, "spin_orbit_coupling_included": false, "bare_ionisation_energy_eV": 6.12, "bare_electron_affinity_eV": 0.64}, "fit": "3 cells of Mg₃NF₃(100) on 5 of MoTe₂(0001), with [011] along [1-100], in 54.4 Å² and 165 atoms; the film is strained by +3.9% and −0.1% in the plane and −0.7% along its normal", "values": {"valence_offset_eV": -1.2, "conduction_offset_eV": 3.07, "work_of_separation_J_per_m2": 0.41, "shortest_distance_across_A": 3.25, "interface_dipole_eV": -0.22, "alignment": "straddling (type I), with the lower conduction edge in MoTe₂ and the higher valence edge in MoTe₂"}, "standard_errors": {}, "definitions": {"valence_offset_eV": "The film's valence edge less the substrate's.", "conduction_offset_eV": "The film's conduction edge less the substrate's.", "work_of_separation_J_per_m2": "The energy to part the interface into two relaxed slabs, with the film still strained.", "shortest_distance_across_A": "The shortest distance between an atom of the substrate and one of the film.", "interface_dipole_eV": "How far joining raises the film's levels against the substrate's, from where a common vacuum level puts them."}, "search": ["the learned potential PET-MAD, with D3's dispersion, relaxed 32 placings of 2 pairs of endings, and has a work of separation of 0.52 J/m² for this one", "MoTe₂ ends, before relaxing and in one cell of its face, in Te, Mo at 1.8 Å", "Mg₃NF₃ ends, before relaxing and in one cell of its face, in Mg₂NF, MgF₂ at 2.1 Å"], "other_endings": ["in the same DFT with Mg₃NF₃ ending in MgF₂, Mg₂NF at 2.1 Å, which ranks 0.03 J/m² behind: valence offset −0.08 eV, conduction offset +4.20 eV, dipole +0.04 eV and work of separation 0.37 J/m², with a bare ionisation energy of 5.26 eV for Mg₃NF₃ and Mg–Te nearest across (its joined cell's furthest atom, of Te, moved 0.07 Å)"], "bonding": "shortest distance across 3.25 Å (Mg–Te, the film's atom first); contacts within 1.17 times their covalent radii and 0.7 Å of both atoms' shortest: Mg–Te 1.8 per nm² at 3.25 Å", "structure": {"cell_A": [[0.0, 6.142, 0.0], [-8.865, -3.071, 0.0], [0.0, 0.0, 60.48]], "symbols": "Te Mo Te Te Mo Te Te Mo Te Te Mo Te Te Mo Te Te Mo Te Te Mo Te Te Mo Te Te Mo Te Te Mo Te Te Mo Te Te Mo Te Te Mo Te Te Mo Te Te Mo Te Te Mo Te Te Mo Te Te Mo Te Te Mo Te Te Mo Te Mg F F Mg Mg N F Mg F F Mg Mg N F Mg F F Mg Mg N F Mg F F Mg Mg N F Mg F F Mg Mg N F Mg F F Mg Mg N F Mg F F Mg Mg N F Mg F F Mg Mg N F Mg F F Mg Mg N F Mg F F Mg Mg N F Mg F F Mg Mg N F Mg F F Mg Mg N F Mg F F Mg Mg N F Mg F F Mg Mg N F Mg F F Mg Mg N F", "substrate_atoms": 60, "positions_from_the_learned_potential_A": [[-5.32, 1.02, 6.85], [-7.1, 2.05, 8.64], [-5.32, 1.02, 10.43], [-7.09, 2.05, 13.91], [-5.32, 1.02, 15.7], [-7.09, 2.05, 17.5], [-5.32, 1.02, 21.03], [-7.09, 2.05, 22.82], [-5.32, 1.02, 24.62], [-7.1, 2.09, 28.1], [-5.33, 1.07, 29.89], [-7.1, 2.09, 31.68], [-1.78, 1.02, 6.85], [-3.55, 2.05, 8.64], [-1.78, 1.02, 10.43], [-3.55, 2.05, 13.91], [-1.77, 1.02, 15.7], [-3.55, 2.05, 17.5], [-1.77, 1.02, 21.03], [-3.55, 2.05, 22.82], [-1.77, 1.02, 24.62], [-3.55, 2.09, 28.1], [-1.78, 1.06, 29.89], [-3.55, 2.09, 31.68], [-3.55, 4.09, 6.85], [-5.33, -1.02, 8.64], [-3.55, 4.09, 10.43], [-5.32, -1.02, 13.91], [-3.55, 4.09, 15.7], [-5.32, -1.02, 17.5], [-3.55, 4.09, 21.03], [-5.32, -1.02, 22.82], [-3.55, 4.09, 24.62], [-5.33, -0.98, 28.1], [-3.55, 4.14, 29.9], [-5.33, -0.97, 31.68], [-7.1, -2.05, 6.85], [-0.01, 2.05, 8.64], [-7.1, -2.05, 10.43], [0.0, 2.05, 13.91], [-7.09, -2.05, 15.7], [0.0, 2.05, 17.5], [-7.09, -2.05, 21.03], [0.0, 2.05, 22.82], [-7.09, -2.05, 24.62], [-0.01, 2.08, 28.1], [-7.1, -2.0, 29.9], [-0.02, 2.09, 31.68], [-0.0, 4.09, 6.85], [-1.78, 5.12, 8.64], [-0.01, 4.09, 10.43], [-1.77, 5.12, 13.91], [0.0, 4.09, 15.7], [-1.77, 5.12, 17.5], [0.0, 4.09, 21.03], [-1.77, 5.12, 22.82], [0.0, 4.09, 24.62], [-1.78, 5.16, 28.1], [-0.01, 4.13, 29.89], [-1.77, 5.16, 31.68], [-2.45, 0.5, 53.56], [-3.93, -1.04, 53.63], [-0.97, 5.1, 53.63], [-0.97, 5.1, 51.56], [-3.93, -1.04, 51.56], [-2.45, 0.5, 51.53], [-2.45, 3.57, 51.52], [-2.45, 0.5, 49.46], [-3.93, -1.04, 49.46], [-0.97, 5.1, 49.46], [-0.97, 5.1, 47.38], [-3.92, -1.04, 47.38], [-2.45, 0.5, 47.38], [-2.45, 3.57, 47.38], [-2.45, 0.5, 45.31], [-3.92, -1.04, 45.31], [-0.97, 5.1, 45.31], [-0.97, 5.1, 43.23], [-3.92, -1.04, 43.23], [-2.45, 0.5, 43.23], [-2.45, 3.57, 43.23], [-2.45, 0.5, 41.16], [-3.92, -1.04, 41.16], [-0.97, 5.1, 41.16], [-0.97, 5.1, 39.07], [-3.92, -1.04, 39.07], [-2.45, 0.5, 39.08], [-2.45, 3.57, 39.09], [-2.45, 0.5, 37.0], [-3.93, -1.04, 37.01], [-0.97, 5.1, 37.0], [-0.98, 5.09, 34.9], [-3.93, -1.04, 34.91], [-2.45, 0.49, 34.93], [-2.45, 3.56, 34.83], [-8.36, 0.5, 53.56], [-0.98, 2.04, 53.63], [-6.88, -1.04, 53.63], [-6.88, -1.04, 51.56], [-0.97, 2.03, 51.56], [-8.36, 0.5, 51.53], [-8.36, -2.57, 51.52], [-8.36, 0.5, 49.46], [-0.97, 2.03, 49.46], [-6.88, -1.04, 49.46], [-6.88, -1.04, 47.38], [-0.97, 2.03, 47.38], [-8.36, 0.5, 47.38], [-8.36, -2.57, 47.38], [-8.36, 0.5, 45.31], [-0.97, 2.03, 45.31], [-6.88, -1.04, 45.31], [-6.88, -1.04, 43.23], [-0.97, 2.03, 43.23], [-8.36, 0.5, 43.23], [-8.36, -2.57, 43.23], [-8.36, 0.5, 41.16], [-0.97, 2.03, 41.16], [-6.88, -1.04, 41.16], [-6.88, -1.04, 39.07], [-0.97, 2.03, 39.07], [-8.36, 0.5, 39.08], [-8.36, -2.57, 39.08], [-8.36, 0.5, 37.0], [-0.97, 2.03, 37.01], [-6.88, -1.04, 37.01], [-6.88, -1.04, 34.92], [-0.97, 2.02, 34.9], [-8.36, 0.49, 34.93], [-8.36, -2.58, 34.83], [-5.4, 3.57, 53.56], [-6.89, 2.04, 53.63], [-3.93, 2.03, 53.63], [-3.93, 2.03, 51.56], [-6.88, 2.03, 51.56], [-5.4, 3.57, 51.53], [-5.4, 0.5, 51.52], [-5.4, 3.57, 49.46], [-6.88, 2.03, 49.46], [-3.93, 2.03, 49.46], [-3.92, 2.03, 47.38], [-6.88, 2.03, 47.38], [-5.4, 3.57, 47.38], [-5.4, 0.5, 47.38], [-5.4, 3.57, 45.31], [-6.88, 2.03, 45.31], [-3.92, 2.03, 45.31], [-3.92, 2.03, 43.23], [-6.88, 2.03, 43.23], [-5.4, 3.57, 43.23], [-5.4, 0.5, 43.23], [-5.4, 3.57, 41.16], [-6.88, 2.03, 41.16], [-3.92, 2.03, 41.16], [-3.92, 2.03, 39.07], [-6.88, 2.03, 39.07], [-5.4, 3.57, 39.08], [-5.4, 0.5, 39.08], [-5.4, 3.56, 37.0], [-6.88, 2.03, 37.0], [-3.92, 2.03, 37.01], [-3.92, 2.03, 34.88], [-6.89, 2.03, 34.88], [-5.4, 3.57, 34.93], [-5.4, 0.51, 34.84]], "relaxed_positions_A": [[-5.32, 1.02, 6.85], [-7.1, 2.05, 8.64], [-5.32, 1.02, 10.43], [-7.09, 2.05, 13.91], [-5.32, 1.02, 15.7], [-7.09, 2.05, 17.5], [-5.32, 1.02, 21.03], [-7.09, 2.05, 22.82], [-5.32, 1.02, 24.62], [-7.1, 2.06, 28.08], [-5.32, 1.04, 29.87], [-7.1, 2.06, 31.67], [-1.78, 1.02, 6.85], [-3.55, 2.05, 8.64], [-1.78, 1.02, 10.43], [-3.55, 2.05, 13.91], [-1.77, 1.02, 15.7], [-3.55, 2.05, 17.5], [-1.77, 1.02, 21.03], [-3.55, 2.05, 22.82], [-1.77, 1.02, 24.62], [-3.55, 2.06, 28.08], [-1.78, 1.03, 29.88], [-3.55, 2.06, 31.67], [-3.55, 4.09, 6.85], [-5.33, -1.02, 8.64], [-3.55, 4.09, 10.43], [-5.32, -1.02, 13.91], [-3.55, 4.09, 15.7], [-5.32, -1.02, 17.5], [-3.55, 4.09, 21.03], [-5.32, -1.02, 22.82], [-3.55, 4.09, 24.62], [-5.32, -1.01, 28.09], [-3.55, 4.11, 29.88], [-5.32, -1.0, 31.67], [-7.1, -2.05, 6.85], [-0.01, 2.05, 8.64], [-7.1, -2.05, 10.43], [0.0, 2.05, 13.91], [-7.09, -2.05, 15.7], [0.0, 2.05, 17.5], [-7.09, -2.05, 21.03], [0.0, 2.05, 22.82], [-7.09, -2.05, 24.62], [-0.01, 2.05, 28.09], [-7.1, -2.04, 29.88], [-0.02, 2.06, 31.67], [-0.0, 4.09, 6.85], [-1.78, 5.12, 8.64], [-0.01, 4.09, 10.43], [-1.77, 5.12, 13.91], [0.0, 4.09, 15.7], [-1.77, 5.12, 17.5], [0.0, 4.09, 21.03], [-1.77, 5.12, 22.82], [0.0, 4.09, 24.62], [-1.78, 5.13, 28.09], [-0.0, 4.1, 29.88], [-1.76, 5.13, 31.67], [-2.45, 0.5, 53.6], [-3.93, -1.03, 53.66], [-0.98, 5.11, 53.66], [-0.98, 5.1, 51.59], [-3.93, -1.03, 51.59], [-2.45, 0.5, 51.56], [-2.45, 3.57, 51.55], [-2.45, 0.5, 49.49], [-3.93, -1.03, 49.49], [-0.97, 5.1, 49.49], [-0.97, 5.11, 47.41], [-3.93, -1.03, 47.41], [-2.45, 0.5, 47.41], [-2.45, 3.57, 47.41], [-2.45, 0.5, 45.34], [-3.93, -1.03, 45.34], [-0.97, 5.11, 45.34], [-0.97, 5.11, 43.26], [-3.93, -1.03, 43.26], [-2.45, 0.5, 43.26], [-2.45, 3.57, 43.26], [-2.45, 0.5, 41.19], [-3.93, -1.03, 41.19], [-0.97, 5.11, 41.19], [-0.97, 5.11, 39.11], [-3.93, -1.03, 39.11], [-2.45, 0.5, 39.11], [-2.45, 3.57, 39.1], [-2.45, 0.5, 37.03], [-3.93, -1.03, 37.02], [-0.97, 5.11, 37.02], [-0.98, 5.1, 34.93], [-3.93, -1.03, 34.94], [-2.45, 0.5, 34.95], [-2.45, 3.57, 34.81], [-8.36, 0.5, 53.6], [-0.98, 2.04, 53.66], [-6.89, -1.03, 53.66], [-6.89, -1.04, 51.59], [-0.98, 2.04, 51.59], [-8.36, 0.5, 51.56], [-8.36, -2.57, 51.55], [-8.36, 0.5, 49.49], [-0.97, 2.04, 49.49], [-6.88, -1.04, 49.49], [-6.88, -1.03, 47.41], [-0.97, 2.04, 47.41], [-8.36, 0.5, 47.41], [-8.36, -2.57, 47.41], [-8.36, 0.5, 45.34], [-0.97, 2.04, 45.34], [-6.88, -1.03, 45.34], [-6.88, -1.03, 43.26], [-0.97, 2.04, 43.26], [-8.36, 0.5, 43.26], [-8.36, -2.57, 43.26], [-8.36, 0.5, 41.19], [-0.97, 2.04, 41.19], [-6.88, -1.03, 41.19], [-6.88, -1.03, 39.11], [-0.97, 2.04, 39.11], [-8.36, 0.5, 39.11], [-8.36, -2.57, 39.1], [-8.36, 0.51, 37.03], [-0.97, 2.04, 37.02], [-6.88, -1.03, 37.02], [-6.88, -1.03, 34.95], [-0.97, 2.03, 34.93], [-8.36, 0.5, 34.95], [-8.36, -2.57, 34.82], [-5.41, 3.57, 53.6], [-6.89, 2.04, 53.66], [-3.93, 2.04, 53.66], [-3.93, 2.03, 51.59], [-6.89, 2.04, 51.59], [-5.41, 3.57, 51.56], [-5.41, 0.5, 51.55], [-5.4, 3.57, 49.49], [-6.88, 2.04, 49.49], [-3.93, 2.03, 49.49], [-3.93, 2.04, 47.41], [-6.88, 2.04, 47.41], [-5.4, 3.57, 47.41], [-5.4, 0.5, 47.41], [-5.4, 3.57, 45.34], [-6.88, 2.04, 45.34], [-3.93, 2.04, 45.34], [-3.93, 2.04, 43.26], [-6.88, 2.04, 43.26], [-5.4, 3.57, 43.26], [-5.4, 0.5, 43.26], [-5.4, 3.57, 41.19], [-6.88, 2.04, 41.19], [-3.93, 2.04, 41.19], [-3.93, 2.04, 39.11], [-6.88, 2.04, 39.11], [-5.4, 3.57, 39.11], [-5.4, 0.5, 39.1], [-5.4, 3.56, 37.03], [-6.88, 2.04, 37.02], [-3.92, 2.04, 37.02], [-3.92, 2.04, 34.92], [-6.88, 2.04, 34.92], [-5.4, 3.57, 34.95], [-5.4, 0.51, 34.82]], "largest_force_eV_per_A": 0.068}, "run_times": ["structure search with the learned potential PET-MAD and D3 (165 atoms): 186 s on 16 vCPUs (AMD EPYC).", "r²SCAN+rVV10 potentials and edges of a bulk crystal in our DFT code, 2 runs (6 to 7 atoms): 4 to 17 s each on 16 vCPUs (AMD EPYC, Intel Xeon).", "HSE06 band edges of a bulk crystal in our DFT code, 2 runs (6 to 7 atoms): 4 to 31 s each on 16 vCPUs (Intel Xeon).", "r²SCAN+rVV10 relaxation of a slab in our DFT code, 5 runs (60 to 165 atoms): 65 to 1,051 s each on 16 vCPUs (AMD EPYC).", "r²SCAN+rVV10 single point of a slab in our DFT code, 5 runs (60 to 165 atoms): 78 to 558 s each on 16 vCPUs (AMD EPYC)."]}